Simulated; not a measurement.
{"material": "P6₃/mmc Sr(10-10) on R-3m CuGaO₂(01-12)", "family": "metals on semiconductors and insulators", "design": {"substrate": "CuGaO2", "film": "Sr", "fit": 1}, "method": "One abrupt interface between two stoichiometric slabs in vacuum, at 0 K, with the film strained to the substrate. Indices are on the axes of each space group's standard setting. Each crystal was relaxed beforehand in r²SCAN+rVV10 in VASP. The learned potential PET-MAD ranked its faces and endings, and with D3 chose the arrangement, and but for magnetic metals and some other magnets set the film's thinning and inner displacements and each slab's far face, which DFT holds as they are. r²SCAN+rVV10 in our DFT code (PAW, 480 eV, dipole correction) relaxed up to 6 Å on each side of the interface, and the same atoms of each slab alone, for up to three pairs of endings. The values are those of the pair with the highest work of separation less the cost of its two cuts, which is the potential's less what the bare slabs gain in DFT. Band edges are those of the unstrained bulk crystals in HSE06, plus any spin–orbit shift from r²SCAN in VASP, lined up by the atoms' potentials in each slab's middle, and followed to the interface along any field there.", "check_against_measurements": {"summary": "The barriers were compared with published measurements on 249 pairs, whatever face was measured and with a pair's two barriers related by its measured gap, and were 0.45 eV off for electrons and 0.53 for holes (root mean square), with the largest misses on wide gaps. Their differences between two substrates under one metal beat predicting none, though for electrons only narrowly without the gaps of over 5 eV, but those between two metals on one substrate didn't: they were 0.44 eV off against 0.38, though 70% of those measured at 0.2 eV or more had the right sign. The works were compared with those of 62 pairs, mostly from liquid drops on ceramics or glass and then raised by 28% (the median by which the solid metals' calculated surface energies exceed their liquids' measured surface tensions), and were 0.76 J/m² too high on average, most of all on nitrides, SiC and diamond, and their differences were worse than predicting none (1.04 against 0.54 J/m²). The dipole is unchecked. Where two metals' barriers were calculated to differ by 0.65 eV or more, the measured difference was typically a third of that, so a ranking of metals is the calculation's, and may not hold in real contacts. The 25 electron barriers that were calculated at 0.6 eV or less, with 1.5 eV or more for holes, were 0.5 eV too low on average. About a fifth of the library was added after this comparison: most of its magnets, ordered alloys and semimetals, every crystal of over 24 atoms, and those with Pr, Nd or a noble gas. Eleven electron barriers with those metals, seven of them Cr's, were then 0.77 eV off, or 0.43 without Cr on BN, which was 2.2 eV too low. Three more were stopped unfinished.", "properties": {"electron barrier": {"bar": "missed, with an error in a change of substrate of 0.63 eV, against a bar of 0.40 and 1.31 for predicting no change", "least_change_taken_as_resolved": "0.65 eV"}, "hole barrier": {"bar": "missed, with an error in a change of substrate of 0.80 eV, against a bar of 0.40 and 1.71 for predicting no change", "least_change_taken_as_resolved": "0.8 eV"}}, "failed": {"a barrier's change between two metals on one substrate": "an error of 0.44 eV, against a bar of 0.40 and 0.38 for predicting no change", "work of separation": "an error in a change of 1.04 J/m², against a bar of 0.45 and 0.54 for predicting no change"}}, "known_limit": "Against measurements of liquid metals on crystals with a gap, this method's works of separation did worse than predicting no change. They are those of ideal, clean faces, and can be many times the measured ones, above all on diamond, SiC and nitrides. Our DFT code often warns that a k-mesh, which is shifted off Γ, lacks the crystal's symmetry. For 107 bulk crystals with that warning, the HSE06 gaps were within 0.1 eV of VASP's. Its effect on the slabs is untested.", "warnings": ["Nothing tests how far the two crystals would react in time, or whether this interface could be grown. Other faces, endings or oxygen contents can give very different values."], "caution": "Some of these results are doubtful; see the notes after them.", "substrate": {"formula": "CuGaO2", "space_group": "R-3m", "lattice_lengths_A": [2.96, 2.96, 17.18], "face": "(01-12)", "cells_in_the_ending": 1, "outer_planes_before_relaxing": "O, CuGa at 0.5 Å, O at 1.1 Å, O at 2.5 Å", "on_the_relaxed_bare_face": "each element's outermost atom lies at a depth of 0.0 Å for O, 0.6 Å for Cu and 0.6 Å for Ga", "hse06_gap_eV": 2.44, "r2scan_rvv10_gap_without_spin_orbit_coupling_eV": 1.27, "spin_orbit_coupling_included": true, "bare_ionisation_energy_eV": 5.92, "bare_electron_affinity_eV": 3.47}, "film": {"formula": "Sr", "space_group": "P6_3/mmc", "lattice_lengths_A": [4.275, 4.275, 7.102], "face": "(10-10)", "cells_in_the_ending": 1, "outer_planes_before_relaxing": "Sr, Sr at 1.2 Å", "note": "The lattice lengths are the unstrained crystal's, and the bare levels the strained film's.", "bare_work_function_eV": 2.64}, "fit": "3 cells of Sr(10-10) on 5 of CuGaO₂(01-12), with [1-213] along [4-3-11], in 88.4 Å² and 204 atoms; the film is strained by +1.8% and −4.6% in the plane and +1.2% along its normal", "values": {"electron_barrier_eV": 0.37, "hole_barrier_eV": 2.07, "work_of_separation_J_per_m2": 1.24, "shortest_distance_across_A": 2.34, "interface_dipole_eV": -1.2}, "standard_errors": {"electron_barrier_eV": 0.2, "hole_barrier_eV": 0.2, "interface_dipole_eV": 0.2}, "definitions": {"electron_barrier_eV": "The substrate's conduction edge less the Fermi level.", "hole_barrier_eV": "The Fermi level less the substrate's valence edge.", "work_of_separation_J_per_m2": "The energy to part the interface into two relaxed slabs, with the film still strained.", "shortest_distance_across_A": "The shortest distance between an atom of the substrate and one of the film.", "interface_dipole_eV": "How far joining raises the film's levels against the substrate's, from where a common vacuum level puts them.", "standard_errors": "Rough allowances for tied endings, a field in a slab, charge in r²SCAN's bands or a semimetal's gap on the k-mesh. They aren't statistical, and leave out the method's own error."}, "search": ["the learned potential PET-MAD, with D3's dispersion, relaxed 32 placings, and has a work of separation of 1.22 J/m² for this one", "CuGaO₂ ends, before relaxing and in one cell of its face, in O, CuGa at 0.5 Å, O at 1.1 Å, O at 2.5 Å", "Sr ends, before relaxing and in one cell of its face, in Sr, Sr at 1.2 Å"], "other_endings": [], "bonding": "shortest distance across 2.34 Å (Sr–O, the film's atom first); contacts within 1.17 times their covalent radii and 0.7 Å of both atoms' shortest: Sr–O 7.9 per nm² at 2.34–2.68 Å, Sr–Cu 4.5 per nm² at 2.87–3.77 Å, Sr–Ga 3.4 per nm² at 3.03–3.28 Å", "structure": {"cell_A": [[-5.92, 5.976, 0.0], [-8.88, -5.976, 0.0], [0.0, 0.0, 48.0]], "symbols": "O Cu Ga O O Cu Ga O O Cu Ga O O Cu Ga O O Cu Ga O O Cu Ga O O Cu Ga O O Cu Ga O O Cu Ga O O Cu Ga O O Cu Ga O O Cu Ga O O Cu Ga O O Cu Ga O O Cu Ga O O Cu Ga O O Cu Ga O O Cu Ga O O Cu Ga O O Cu Ga O O Cu Ga O O Cu Ga O O Cu Ga O O Cu Ga O O Cu Ga O O Cu Ga O O Cu Ga O O Cu Ga O O Cu Ga O O Cu Ga O O Cu Ga O O Cu Ga O O Cu Ga O O Cu Ga O O Cu Ga O O Cu Ga O O Cu Ga O O Cu Ga O O Cu Ga O O Cu Ga O O Cu Ga O O Cu Ga O O Cu Ga O O Cu Ga O O Cu Ga O Sr Sr Sr Sr Sr Sr Sr Sr Sr Sr Sr Sr Sr Sr Sr Sr Sr Sr Sr Sr Sr Sr Sr Sr", "substrate_atoms": 180, "positions_from_the_learned_potential_A": [[-11.84, 1.85, 6.62], [-11.84, 0.08, 7.19], [-10.36, 2.86, 7.21], [-2.96, -1.75, 7.58], [-10.36, 2.61, 9.13], [-10.36, 0.84, 9.63], [-5.92, -2.13, 9.56], [-4.44, -0.94, 10.1], [-5.92, -2.62, 11.5], [-11.84, 1.58, 12.03], [-4.44, -1.41, 12.03], [-2.96, -0.2, 12.56], [-4.44, -1.89, 13.96], [-10.36, 2.31, 14.49], [-5.92, -0.68, 14.49], [-10.36, 0.54, 15.02], [-5.92, -1.16, 16.41], [-5.92, -2.93, 16.94], [-10.36, 0.06, 16.94], [-8.88, 1.27, 17.47], [-4.44, -0.43, 18.87], [-4.44, -2.2, 19.4], [-11.84, 0.79, 19.4], [-10.36, 2.0, 19.93], [-11.84, 0.31, 21.33], [-5.92, -1.47, 21.86], [-10.36, 1.52, 21.86], [-8.87, 2.73, 22.37], [-10.34, 1.07, 23.79], [-4.41, -0.69, 24.3], [-5.95, -3.66, 24.31], [-4.38, -2.47, 24.75], [-11.71, 1.79, 26.21], [-11.61, -0.07, 26.27], [-4.38, -2.81, 26.59], [-3.28, -1.73, 27.72], [-8.88, 1.85, 6.62], [-8.88, 0.08, 7.19], [-7.4, 2.86, 7.21], [-5.92, 4.23, 7.58], [-7.4, 2.61, 9.13], [-7.4, 0.84, 9.63], [-8.88, 3.85, 9.56], [-1.48, -0.94, 10.1], [-8.88, 3.35, 11.5], [-8.88, 1.58, 12.03], [-7.4, 4.57, 12.03], [-5.92, 5.78, 12.56], [-7.4, 4.09, 13.96], [-7.4, 2.31, 14.49], [-2.96, -0.68, 14.49], [-7.4, 0.54, 15.02], [-2.96, -1.16, 16.41], [-8.88, 3.04, 16.94], [-7.4, 0.06, 16.94], [-5.92, 1.27, 17.47], [-1.48, -0.43, 18.87], [-7.4, 3.78, 19.4], [-8.88, 0.79, 19.4], [-7.4, 2.0, 19.93], [-8.88, 0.31, 21.33], [-2.96, -1.47, 21.86], [-7.4, 1.52, 21.86], [-5.92, 2.72, 22.38], [-7.39, 1.01, 23.82], [-1.49, -0.75, 24.34], [-8.82, 2.27, 24.31], [-7.4, 3.46, 24.79], [-8.94, 1.7, 26.3], [-9.05, -0.16, 26.81], [-7.44, 1.98, 27.49], [-5.6, 4.4, 27.8], [-5.92, 1.85, 6.62], [-5.92, 0.08, 7.19], [-4.44, 2.86, 7.21], [-11.84, -1.75, 7.58], [-4.44, 2.61, 9.13], [-4.44, 0.84, 9.63], [-5.92, 3.85, 9.56], [-13.32, -0.94, 10.1], [-5.92, 3.35, 11.5], [-5.92, 1.58, 12.03], [-13.32, -1.41, 12.03], [-11.84, -0.2, 12.56], [-4.44, 4.09, 13.96], [-4.44, 2.31, 14.49], [-5.92, 5.3, 14.49], [-4.44, 0.54, 15.02], [-5.92, 4.82, 16.41], [-5.92, 3.04, 16.94], [-4.44, 0.06, 16.94], [-2.96, 1.27, 17.47], [-13.32, -0.43, 18.87], [-4.44, 3.78, 19.4], [-5.92, 0.79, 19.4], [-4.44, 2.0, 19.93], [-5.92, 0.31, 21.33], [-5.92, 4.51, 21.86], [-4.44, 1.52, 21.86], [-2.96, 2.72, 22.4], [-4.47, 1.08, 23.82], [-13.31, -0.7, 24.2], [-5.99, 2.3, 24.31], [-4.45, 3.51, 24.72], [-5.81, 1.86, 26.36], [-5.84, -0.06, 26.57], [-4.55, 3.45, 26.56], [-11.83, -1.73, 27.24], [-2.96, 1.85, 6.62], [-2.96, 0.08, 7.19], [-10.36, -3.11, 7.21], [-8.88, -1.75, 7.58], [-10.36, -3.36, 9.13], [-1.48, 0.84, 9.63], [-11.84, -2.13, 9.56], [-10.36, -0.94, 10.1], [-11.84, -2.62, 11.5], [-2.96, 1.58, 12.03], [-10.36, -1.41, 12.03], [-8.88, -0.2, 12.56], [-10.36, -1.89, 13.96], [-10.36, -3.67, 14.49], [-11.84, -0.68, 14.49], [-1.48, 0.54, 15.02], [-11.84, -1.16, 16.41], [-11.84, -2.93, 16.94], [-1.48, 0.06, 16.94], [-8.88, -4.71, 17.47], [-10.36, -0.43, 18.87], [-10.36, -2.2, 19.4], [-2.96, 0.79, 19.4], [-10.36, -3.97, 19.93], [-2.96, 0.31, 21.33], [-11.84, -1.47, 21.86], [-10.36, -4.45, 21.86], [-8.89, -3.25, 22.39], [-1.48, 1.03, 23.81], [-10.33, -0.72, 24.21], [-2.97, 2.2, 24.31], [-10.4, -2.5, 24.77], [-3.02, 1.83, 26.37], [-3.08, -0.07, 26.77], [-10.4, -2.88, 26.64], [-9.06, -1.89, 27.6], [-8.88, -4.12, 6.62], [-8.88, -5.89, 7.19], [-7.4, -3.11, 7.21], [-5.92, -1.75, 7.58], [-7.4, -3.36, 9.13], [-13.32, 0.84, 9.63], [-8.88, -2.13, 9.56], [-7.4, -0.94, 10.1], [-8.88, -2.62, 11.5], [-8.88, -4.4, 12.03], [-7.4, -1.41, 12.03], [-5.92, -0.2, 12.56], [-7.4, -1.89, 13.96], [-7.4, -3.67, 14.49], [-8.88, -0.68, 14.49], [-13.32, 0.54, 15.02], [-8.88, -1.16, 16.41], [-8.88, -2.93, 16.94], [-13.32, 0.06, 16.94], [-11.84, 1.27, 17.47], [-7.4, -0.43, 18.87], [-7.4, -2.2, 19.4], [-8.88, -5.19, 19.4], [-7.4, -3.97, 19.93], [-8.88, -5.67, 21.33], [-8.88, -1.47, 21.86], [-7.4, -4.45, 21.86], [-5.92, -3.24, 22.39], [-7.4, -4.91, 23.78], [-7.41, -0.77, 24.36], [-8.86, -3.7, 24.32], [-7.43, -2.53, 24.88], [-9.0, -4.22, 26.24], [-0.11, -0.02, 26.8], [-7.38, -3.24, 27.18], [-5.95, -1.8, 27.19], [-7.97, 2.78, 41.38], [-4.02, 3.77, 40.09], [-8.46, 0.8, 37.71], [-4.52, 1.79, 36.35], [-7.97, 2.78, 33.93], [-4.03, 3.78, 32.66], [-8.45, 0.71, 30.27], [-4.5, 1.71, 28.99], [-8.95, -1.2, 41.38], [-5.01, -0.21, 40.09], [-9.44, -3.19, 37.71], [-5.5, -2.2, 36.35], [-8.95, -1.2, 33.93], [-4.99, -0.15, 32.82], [-9.33, -3.06, 29.8], [-5.33, -2.06, 29.43], [-1.06, 0.79, 41.38], [-11.91, 1.78, 40.09], [-7.47, 4.78, 37.71], [-12.41, -0.2, 36.35], [-1.06, 0.79, 33.93], [-11.93, 1.77, 32.75], [-7.46, 4.61, 29.4], [-12.57, -0.18, 29.01]], "relaxed_positions_A": [[-11.84, 1.85, 6.62], [-11.84, 0.08, 7.19], [-10.36, 2.86, 7.21], [-2.96, -1.75, 7.58], [-10.36, 2.61, 9.13], [-10.36, 0.84, 9.63], [-5.92, -2.13, 9.56], [-4.44, -0.94, 10.1], [-5.92, -2.62, 11.5], [-11.84, 1.58, 12.03], [-4.44, -1.41, 12.03], [-2.96, -0.2, 12.56], [-4.44, -1.89, 13.96], [-10.36, 2.31, 14.49], [-5.92, -0.68, 14.49], [-10.36, 0.54, 15.02], [-5.92, -1.16, 16.41], [-5.92, -2.93, 16.94], [-10.36, 0.06, 16.94], [-8.88, 1.27, 17.47], [-4.44, -0.43, 18.87], [-4.44, -2.2, 19.4], [-11.84, 0.79, 19.4], [-10.36, 2.0, 19.93], [-11.84, 0.31, 21.33], [-5.92, -1.47, 21.86], [-10.36, 1.52, 21.86], [-8.87, 2.73, 22.36], [-10.34, 1.08, 23.78], [-4.42, -0.69, 24.29], [-5.95, -3.64, 24.3], [-4.39, -2.47, 24.78], [-11.76, 1.77, 26.17], [-11.65, -0.06, 26.3], [-4.42, -2.87, 26.63], [-3.33, -1.69, 27.67], [-8.88, 1.85, 6.62], [-8.88, 0.08, 7.19], [-7.4, 2.86, 7.21], [-5.92, 4.23, 7.58], [-7.4, 2.61, 9.13], [-7.4, 0.84, 9.63], [-8.88, 3.85, 9.56], [-1.48, -0.94, 10.1], [-8.88, 3.35, 11.5], [-8.88, 1.58, 12.03], [-7.4, 4.57, 12.03], [-5.92, 5.78, 12.56], [-7.4, 4.09, 13.96], [-7.4, 2.31, 14.49], [-2.96, -0.68, 14.49], [-7.4, 0.54, 15.02], [-2.96, -1.16, 16.41], [-8.88, 3.04, 16.94], [-7.4, 0.06, 16.94], [-5.92, 1.27, 17.47], [-1.48, -0.43, 18.87], [-7.4, 3.78, 19.4], [-8.88, 0.79, 19.4], [-7.4, 2.0, 19.93], [-8.88, 0.31, 21.33], [-2.96, -1.47, 21.86], [-7.4, 1.52, 21.86], [-5.92, 2.73, 22.37], [-7.39, 1.03, 23.8], [-1.48, -0.75, 24.29], [-8.83, 2.28, 24.32], [-7.4, 3.48, 24.77], [-8.95, 1.68, 26.28], [-9.04, -0.16, 26.87], [-7.46, 1.96, 27.49], [-5.56, 4.39, 27.72], [-5.92, 1.85, 6.62], [-5.92, 0.08, 7.19], [-4.44, 2.86, 7.21], [-11.84, -1.75, 7.58], [-4.44, 2.61, 9.13], [-4.44, 0.84, 9.63], [-5.92, 3.85, 9.56], [-13.32, -0.94, 10.1], [-5.92, 3.35, 11.5], [-5.92, 1.58, 12.03], [-13.32, -1.41, 12.03], [-11.84, -0.2, 12.56], [-4.44, 4.09, 13.96], [-4.44, 2.31, 14.49], [-5.92, 5.3, 14.49], [-4.44, 0.54, 15.02], [-5.92, 4.82, 16.41], [-5.92, 3.04, 16.94], [-4.44, 0.06, 16.94], [-2.96, 1.27, 17.47], [-13.32, -0.43, 18.87], [-4.44, 3.78, 19.4], [-5.92, 0.79, 19.4], [-4.44, 2.0, 19.93], [-5.92, 0.31, 21.33], [-5.92, 4.51, 21.86], [-4.44, 1.52, 21.86], [-2.96, 2.73, 22.38], [-4.46, 1.08, 23.81], [-13.33, -0.7, 24.19], [-5.98, 2.3, 24.32], [-4.46, 3.51, 24.73], [-5.83, 1.82, 26.34], [-5.9, -0.08, 26.63], [-4.48, 3.33, 26.57], [-11.8, -1.72, 27.19], [-2.96, 1.85, 6.62], [-2.96, 0.08, 7.19], [-10.36, -3.11, 7.21], [-8.88, -1.75, 7.58], [-10.36, -3.36, 9.13], [-1.48, 0.84, 9.63], [-11.84, -2.13, 9.56], [-10.36, -0.94, 10.1], [-11.84, -2.62, 11.5], [-2.96, 1.58, 12.03], [-10.36, -1.41, 12.03], [-8.88, -0.2, 12.56], [-10.36, -1.89, 13.96], [-10.36, -3.67, 14.49], [-11.84, -0.68, 14.49], [-1.48, 0.54, 15.02], [-11.84, -1.16, 16.41], [-11.84, -2.93, 16.94], [-1.48, 0.06, 16.94], [-8.88, -4.71, 17.47], [-10.36, -0.43, 18.87], [-10.36, -2.2, 19.4], [-2.96, 0.79, 19.4], [-10.36, -3.97, 19.93], [-2.96, 0.31, 21.33], [-11.84, -1.47, 21.86], [-10.36, -4.45, 21.86], [-8.9, -3.24, 22.36], [-1.49, 1.04, 23.8], [-10.34, -0.72, 24.21], [-2.96, 2.22, 24.3], [-10.39, -2.49, 24.78], [-3.04, 1.83, 26.34], [-3.2, -0.0, 26.84], [-10.37, -2.9, 26.66], [-9.05, -1.91, 27.6], [-8.88, -4.12, 6.62], [-8.88, -5.89, 7.19], [-7.4, -3.11, 7.21], [-5.92, -1.75, 7.58], [-7.4, -3.36, 9.13], [-13.32, 0.84, 9.63], [-8.88, -2.13, 9.56], [-7.4, -0.94, 10.1], [-8.88, -2.62, 11.5], [-8.88, -4.4, 12.03], [-7.4, -1.41, 12.03], [-5.92, -0.2, 12.56], [-7.4, -1.89, 13.96], [-7.4, -3.67, 14.49], [-8.88, -0.68, 14.49], [-13.32, 0.54, 15.02], [-8.88, -1.16, 16.41], [-8.88, -2.93, 16.94], [-13.32, 0.06, 16.94], [-11.84, 1.27, 17.47], [-7.4, -0.43, 18.87], [-7.4, -2.2, 19.4], [-8.88, -5.19, 19.4], [-7.4, -3.97, 19.93], [-8.88, -5.67, 21.33], [-8.88, -1.47, 21.86], [-7.4, -4.45, 21.86], [-5.91, -3.24, 22.36], [-7.4, -4.91, 23.76], [-7.41, -0.75, 24.28], [-8.85, -3.68, 24.31], [-7.42, -2.49, 24.75], [-8.96, -4.21, 26.21], [0.03, -0.02, 26.74], [-7.38, -3.33, 27.32], [-6.0, -1.85, 27.19], [-7.76, 2.84, 41.44], [-3.81, 3.83, 40.15], [-8.25, 0.85, 37.77], [-4.31, 1.85, 36.41], [-7.76, 2.84, 33.99], [-3.83, 3.84, 32.71], [-8.39, 0.91, 30.42], [-4.66, 1.8, 29.18], [-8.75, -1.14, 41.44], [-4.8, -0.15, 40.15], [-9.24, -3.13, 37.77], [-5.29, -2.14, 36.41], [-8.75, -1.14, 33.99], [-4.81, -0.13, 32.83], [-9.29, -2.9, 29.9], [-5.31, -1.96, 29.43], [-0.85, 0.85, 41.44], [-11.71, 1.84, 40.15], [-7.26, 4.84, 37.77], [-12.2, -0.14, 36.41], [-0.85, 0.85, 33.99], [-11.77, 1.82, 32.78], [-7.45, 4.7, 29.26], [-12.55, -0.22, 29.03]], "largest_force_eV_per_A": 0.05}, "notes_on_the_results": {"warnings": ["The Fermi level has reached r²SCAN's own conduction band, whose carriers hold it back, so the barriers are less sure. The edges are read just behind the relaxed atoms.", "The joined cell has rearranged, moving an atom of Ga in CuGaO₂ by 1.3 Å, and another search could end elsewhere.", "The crystals have begun to react or mix, and the values include that. These atoms have lost at least half of their shortest bonds to their own crystal, and are bonded to the other: 1 Ga of CuGaO₂ (from O to Sr)."]}, "run_times": ["structure search with the learned potential PET-MAD and D3 (204 atoms): 844 s on 16 vCPUs (AMD EPYC).", "r²SCAN+rVV10 potentials and edges of a bulk crystal in our DFT code (4 atoms): 4 s on 16 vCPUs (AMD EPYC).", "HSE06 band edges of a bulk crystal in our DFT code (4 atoms): 13 s on 16 vCPUs (Intel Xeon).", "r²SCAN+rVV10 relaxation of a slab in our DFT code, 2 runs (180 to 204 atoms): 166 to 824 s each on 16 vCPUs (AMD EPYC).", "r²SCAN+rVV10 single point of a slab in our DFT code (204 atoms): 305 s on 60 vCPUs (AMD EPYC).", "r²SCAN+rVV10 single point of a slab in our DFT code (180 atoms): 318 s on 16 vCPUs (AMD EPYC).", "r²SCAN+rVV10 relaxation of a slab in our DFT code (24 atoms): 37 s on 16 vCPUs (AMD EPYC).", "r²SCAN+rVV10 single point of a slab in our DFT code (24 atoms): 54 s on 16 vCPUs (AMD EPYC)."]}